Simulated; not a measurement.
{"material": "I4/mmm Pt₂Si(100) on P6₃/mmc GaSe(0001)", "family": "metals on semiconductors and insulators", "design": {"substrate": "GaSe P6_3/mmc", "film": "Pt2Si", "fit": 1}, "method": "One abrupt interface between two stoichiometric slabs in vacuum, at 0 K, with the film strained to the substrate. Indices are on the axes of each space group's standard setting. Each crystal was relaxed beforehand in r²SCAN+rVV10 in VASP. The learned potential PET-MAD ranked its faces and endings, and with D3 chose the arrangement, and but for magnetic metals and some other magnets set the film's thinning and inner displacements and each slab's far face, which DFT holds as they are. r²SCAN+rVV10 in our DFT code (PAW, 480 eV, dipole correction) relaxed up to 6 Å on each side of the interface, and the same atoms of each slab alone, for up to three pairs of endings. The values are those of the pair with the highest work of separation less the cost of its two cuts, which is the potential's less what the bare slabs gain in DFT. Band edges are those of the unstrained bulk crystals in HSE06, plus any spin–orbit shift from r²SCAN in VASP, lined up by the atoms' potentials in each slab's middle, and followed to the interface along any field there.", "check_against_measurements": {"summary": "The barriers were compared with published measurements on 249 pairs, whatever face was measured and with a pair's two barriers related by its measured gap, and were 0.45 eV off for electrons and 0.53 for holes (root mean square), with the largest misses on wide gaps. Their differences between two substrates under one metal beat predicting none, though for electrons only narrowly without the gaps of over 5 eV, but those between two metals on one substrate didn't: they were 0.44 eV off against 0.38, though 70% of those measured at 0.2 eV or more had the right sign. The works were compared with those of 62 pairs, mostly from liquid drops on ceramics or glass and then raised by 28% (the median by which the solid metals' calculated surface energies exceed their liquids' measured surface tensions), and were 0.76 J/m² too high on average, most of all on nitrides, SiC and diamond, and their differences were worse than predicting none (1.04 against 0.54 J/m²). The dipole is unchecked. Where two metals' barriers were calculated to differ by 0.65 eV or more, the measured difference was typically a third of that, so a ranking of metals is the calculation's, and may not hold in real contacts. The 25 electron barriers that were calculated at 0.6 eV or less, with 1.5 eV or more for holes, were 0.5 eV too low on average. About a fifth of the library was added after this comparison: most of its magnets, ordered alloys and semimetals, every crystal of over 24 atoms, and those with Pr, Nd or a noble gas. Eleven electron barriers with those metals, seven of them Cr's, were then 0.77 eV off, or 0.43 without Cr on BN, which was 2.2 eV too low. Three more were stopped unfinished.", "properties": {"electron barrier": {"bar": "missed, with an error in a change of substrate of 0.63 eV, against a bar of 0.40 and 1.31 for predicting no change", "least_change_taken_as_resolved": "0.65 eV"}, "hole barrier": {"bar": "missed, with an error in a change of substrate of 0.80 eV, against a bar of 0.40 and 1.71 for predicting no change", "least_change_taken_as_resolved": "0.8 eV"}}, "failed": {"a barrier's change between two metals on one substrate": "an error of 0.44 eV, against a bar of 0.40 and 0.38 for predicting no change", "work of separation": "an error in a change of 1.04 J/m², against a bar of 0.45 and 0.54 for predicting no change"}}, "known_limit": "Against measurements of liquid metals on crystals with a gap, this method's works of separation did worse than predicting no change. They are those of ideal, clean faces, and can be many times the measured ones, above all on diamond, SiC and nitrides.", "warnings": ["Nothing tests how far the two crystals would react in time, or whether this interface could be grown. Other faces, endings or oxygen contents can give very different values."], "substrate": {"formula": "GaSe", "space_group": "P6_3/mmc", "lattice_lengths_A": [3.757, 3.757, 16.024], "face": "(0001)", "cells_in_the_ending": 1, "outer_planes_before_relaxing": "Se, Ga at 1.2 Å", "on_the_relaxed_bare_face": "each element's outermost atom lies at a depth of 0.0 Å for Se and 1.2 Å for Ga", "hse06_gap_eV": 1.79, "r2scan_rvv10_gap_without_spin_orbit_coupling_eV": 1.41, "spin_orbit_coupling_included": true, "bare_ionisation_energy_eV": 5.44, "bare_electron_affinity_eV": 3.64}, "film": {"formula": "Pt2Si", "space_group": "I4/mmm", "lattice_lengths_A": [3.938, 3.938, 5.954], "face": "(100)", "cells_in_the_ending": 1, "outer_planes_before_relaxing": "Pt₂Si, Pt₂Si at 2.0 Å", "on_the_relaxed_bare_face": "each element's outermost atom lies at a depth of 0.0 Å for Si and 0.1 Å for Pt", "note": "The lattice lengths are the unstrained crystal's, and the bare levels the strained film's.", "bare_work_function_eV": 5.27}, "fit": "5 cells of Pt₂Si(100) on 10 of GaSe(0001), with [021] along [5-4-10], in 122.3 Å² and 210 atoms; the film is strained by +3.8% and +0.5% in the plane and −2.5% along its normal", "values": {"electron_barrier_eV": 0.69, "hole_barrier_eV": 1.11, "work_of_separation_J_per_m2": 0.5, "shortest_distance_across_A": 2.64, "interface_dipole_eV": 0.94}, "standard_errors": {}, "definitions": {"electron_barrier_eV": "The substrate's conduction edge less the Fermi level.", "hole_barrier_eV": "The Fermi level less the substrate's valence edge.", "work_of_separation_J_per_m2": "The energy to part the interface into two relaxed slabs, with the film still strained.", "shortest_distance_across_A": "The shortest distance between an atom of the substrate and one of the film.", "interface_dipole_eV": "How far joining raises the film's levels against the substrate's, from where a common vacuum level puts them."}, "search": ["the learned potential PET-MAD, with D3's dispersion, relaxed 32 placings, and has a work of separation of 0.61 J/m² for this one", "GaSe ends, before relaxing and in one cell of its face, in Se, Ga at 1.2 Å", "Pt₂Si ends, before relaxing and in one cell of its face, in Pt₂Si, Pt₂Si at 2.0 Å"], "other_endings": [], "bonding": "shortest distance across 2.64 Å (Pt–Se, the film's atom first); contacts within 1.17 times their covalent radii and 0.7 Å of both atoms' shortest: Pt–Se 3.3 per nm² at 2.64–2.74 Å", "structure": {"cell_A": [[-1.879, 9.762, 0.0], [-11.272, -6.508, 0.0], [0.0, 0.0, 46.08]], "symbols": "Se Ga Ga Se Se Ga Ga Se Se Ga Ga Se Se Ga Ga Se Se Ga Ga Se Se Ga Ga Se Se Ga Ga Se Se Ga Ga Se Se Ga Ga Se Se Ga Ga Se Se Ga Ga Se Se Ga Ga Se Se Ga Ga Se Se Ga Ga Se Se Ga Ga Se Se Ga Ga Se Se Ga Ga Se Se Ga Ga Se Se Ga Ga Se Se Ga Ga Se Se Ga Ga Se Se Ga Ga Se Se Ga Ga Se Se Ga Ga Se Se Ga Ga Se Se Ga Ga Se Se Ga Ga Se Se Ga Ga Se Se Ga Ga Se Se Ga Ga Se Pt Pt Si Pt Pt Si Pt Pt Si Pt Pt Si Pt Pt Si Pt Pt Si Pt Pt Si Pt Pt Si Pt Pt Si Pt Pt Si Pt Pt Si Pt Pt Si Pt Pt Si Pt Pt Si Pt Pt Si Pt Pt Si Pt Pt Si Pt Pt Si Pt Pt Si Pt Pt Si Pt Pt Si Pt Pt Si Pt Pt Si Pt Pt Si Pt Pt Si Pt Pt Si Pt Pt Si Pt Pt Si Pt Pt Si Pt Pt Si", "substrate_atoms": 120, "positions_from_the_learned_potential_A": [[-9.39, -1.08, 6.55], [-7.52, -2.17, 7.71], [-7.51, -2.17, 10.15], [-9.39, -1.08, 11.32], [-7.52, -2.17, 14.57], [-9.39, -1.08, 15.73], [-9.39, -1.08, 18.17], [-7.52, -2.17, 19.33], [-9.39, -1.08, 22.59], [-7.5, -2.18, 23.71], [-7.47, -2.22, 26.12], [-9.37, -1.09, 27.15], [-11.27, 2.17, 6.55], [-9.4, 1.09, 7.71], [-9.39, 1.08, 10.15], [-11.27, 2.17, 11.32], [-9.39, 1.08, 14.57], [-11.27, 2.17, 15.73], [-11.27, 2.17, 18.17], [-9.39, 1.08, 19.33], [-11.27, 2.17, 22.59], [-9.38, 1.1, 23.71], [-9.34, 1.15, 26.12], [-11.21, 2.17, 27.31], [-5.64, -1.08, 6.55], [-3.76, -2.17, 7.71], [-5.64, 7.59, 10.15], [-5.64, -1.08, 11.32], [-3.76, -2.17, 14.57], [-5.64, -1.08, 15.73], [-5.64, -1.08, 18.17], [-3.76, -2.17, 19.33], [-5.64, -1.08, 22.59], [-3.77, -2.16, 23.74], [-3.79, -2.13, 26.2], [-5.72, -1.06, 27.42], [-7.52, 2.17, 6.55], [-5.64, 1.09, 7.71], [-5.64, 1.08, 10.15], [-7.52, 2.17, 11.32], [-5.64, 1.08, 14.57], [-7.52, 2.17, 15.73], [-7.52, 2.17, 18.17], [-5.64, 1.08, 19.33], [-7.52, 2.17, 22.59], [-5.65, 1.08, 23.75], [-5.71, 1.11, 26.2], [-7.53, 2.21, 27.45], [-7.52, -4.34, 6.55], [-7.52, 4.34, 7.71], [-7.51, 4.34, 10.15], [-9.39, 5.42, 11.32], [-7.52, 4.34, 14.57], [-9.39, 5.42, 15.73], [-9.39, 5.42, 18.17], [-7.52, 4.34, 19.33], [-9.39, 5.42, 22.59], [-7.51, 4.34, 23.75], [-7.54, 4.33, 26.22], [-7.58, -4.33, 27.35], [-3.76, 2.17, 6.55], [-1.88, 1.09, 7.71], [-1.88, 1.08, 10.15], [-3.76, 2.17, 11.32], [-1.88, 1.08, 14.57], [-3.76, 2.17, 15.73], [-3.76, 2.17, 18.17], [-1.88, 1.08, 19.33], [-3.76, 2.17, 22.59], [-1.87, 1.08, 23.75], [-1.82, 1.07, 26.21], [-3.77, 2.13, 27.32], [-5.64, 5.43, 6.55], [-3.76, 4.34, 7.71], [-3.76, 4.34, 10.15], [-5.64, 5.42, 11.32], [-3.76, 4.34, 14.57], [-5.64, 5.42, 15.73], [-5.64, 5.42, 18.17], [-3.76, 4.34, 19.33], [-5.64, 5.42, 22.59], [-3.75, 4.35, 23.75], [-3.69, 4.35, 26.23], [-5.61, 5.49, 27.37], [-11.27, -4.34, 6.55], [-9.4, -5.42, 7.71], [-11.27, 4.34, 10.15], [-11.27, -4.34, 11.32], [-9.39, -5.42, 14.57], [-11.27, -4.34, 15.73], [-11.27, -4.34, 18.17], [-9.39, -5.42, 19.33], [-11.27, -4.34, 22.59], [-9.4, -5.42, 23.73], [-9.43, -5.42, 26.16], [-11.24, -4.4, 27.46], [-1.88, 5.43, 6.55], [-11.27, -2.17, 7.71], [-11.27, -2.17, 10.15], [-1.88, 5.42, 11.32], [-11.27, -2.17, 14.57], [-1.88, 5.42, 15.73], [-1.88, 5.42, 18.17], [-11.27, -2.17, 19.33], [-1.88, 5.42, 22.59], [-11.28, -2.18, 23.74], [-11.3, -2.26, 26.18], [-1.77, 5.39, 27.49], [-1.88, -1.08, 6.55], [-1.88, 7.6, 7.71], [-1.88, 7.59, 10.15], [-3.76, 8.68, 11.32], [-1.88, 7.59, 14.57], [-3.76, 8.68, 15.73], [-3.76, 8.68, 18.17], [-1.88, 7.59, 19.33], [-3.76, 8.68, 22.59], [-1.88, 7.58, 23.74], [-1.81, 7.52, 26.2], [-3.73, 8.61, 27.37], [-10.42, -2.25, 39.49], [-1.01, 2.18, 39.49], [-9.85, -4.59, 39.53], [-10.92, -5.77, 37.61], [-8.78, -3.41, 37.61], [-9.28, -1.01, 37.76], [-10.32, -2.15, 35.73], [-1.1, 2.08, 35.73], [-9.85, -4.59, 35.74], [-10.86, -5.7, 33.83], [-8.84, -3.45, 33.79], [-9.28, -1.01, 33.81], [-10.34, -2.1, 31.85], [-0.98, 2.21, 31.98], [-9.81, -4.55, 31.68], [-11.1, -5.92, 30.1], [-8.53, -3.19, 30.1], [-9.29, -1.01, 29.89], [-3.28, -0.3, 39.49], [-5.14, -2.37, 39.49], [-4.59, 7.13, 39.53], [-5.66, 5.95, 37.61], [-3.52, 8.3, 37.61], [-2.14, 0.94, 37.76], [-3.19, -0.2, 35.73], [-5.24, -2.48, 35.73], [-4.59, 7.12, 35.74], [-5.66, 5.95, 33.86], [-3.53, 8.3, 33.85], [-2.12, 0.96, 33.81], [-3.24, -0.29, 31.98], [-5.17, -2.45, 31.96], [-4.59, 7.12, 31.86], [-5.58, 6.0, 29.92], [-3.6, 8.23, 29.91], [-2.16, 0.94, 30.27], [-9.29, 4.91, 39.49], [-11.15, 2.84, 39.49], [-8.72, 2.57, 39.53], [-9.79, 1.39, 37.61], [-7.65, 3.75, 37.61], [-6.28, -3.61, 37.76], [-9.2, 5.01, 35.73], [-11.25, 2.73, 35.73], [-8.72, 2.57, 35.74], [-9.73, 1.43, 33.78], [-7.71, 3.67, 33.82], [-8.17, 6.12, 33.83], [-9.23, 4.94, 31.94], [-11.23, 2.8, 31.93], [-8.77, 2.52, 31.68], [-10.05, 1.17, 30.1], [-7.47, 3.9, 30.14], [-6.17, -3.56, 30.15], [-2.15, 6.86, 39.49], [-4.01, 4.79, 39.49], [-1.58, 4.52, 39.53], [-2.65, 3.34, 37.61], [-11.78, -0.81, 37.61], [-12.29, 1.59, 37.76], [-2.06, 6.96, 35.73], [-4.11, 4.68, 35.73], [-1.58, 4.52, 35.74], [-2.63, 3.37, 33.84], [-11.79, -0.81, 33.82], [-12.28, 1.63, 33.83], [-2.13, 6.94, 31.97], [-4.05, 4.78, 31.99], [-1.56, 4.55, 31.87], [-2.71, 3.29, 30.11], [-11.96, -0.89, 29.9], [-12.4, 1.54, 30.14], [-6.29, 2.3, 39.49], [-8.15, 0.23, 39.49], [-5.71, -0.03, 39.53], [-6.79, -1.21, 37.61], [-4.64, 1.14, 37.61], [-5.15, 3.55, 37.76], [-6.19, 2.4, 35.73], [-8.24, 0.13, 35.73], [-5.71, -0.03, 35.74], [-6.77, -1.2, 33.82], [-4.66, 1.1, 33.84], [-5.17, 3.53, 33.81], [-6.3, 2.27, 31.97], [-8.22, 0.07, 31.85], [-5.73, -0.05, 31.85], [-6.6, -1.11, 29.87], [-4.58, 1.18, 30.07], [-5.13, 3.55, 30.26]], "relaxed_positions_A": [[-9.39, -1.08, 6.55], [-7.52, -2.17, 7.71], [-7.51, -2.17, 10.15], [-9.39, -1.08, 11.32], [-7.52, -2.17, 14.57], [-9.39, -1.08, 15.73], [-9.39, -1.08, 18.17], [-7.52, -2.17, 19.33], [-9.39, -1.08, 22.59], [-7.5, -2.17, 23.72], [-7.48, -2.19, 26.13], [-9.39, -1.09, 27.15], [-11.27, 2.17, 6.55], [-9.4, 1.09, 7.71], [-9.39, 1.08, 10.15], [-11.27, 2.17, 11.32], [-9.39, 1.08, 14.57], [-11.27, 2.17, 15.73], [-11.27, 2.17, 18.17], [-9.39, 1.08, 19.33], [-11.27, 2.17, 22.59], [-9.38, 1.09, 23.72], [-9.36, 1.14, 26.13], [-11.24, 2.19, 27.28], [-5.64, -1.08, 6.55], [-3.76, -2.17, 7.71], [-5.64, 7.59, 10.15], [-5.64, -1.08, 11.32], [-3.76, -2.17, 14.57], [-5.64, -1.08, 15.73], [-5.64, -1.08, 18.17], [-3.76, -2.17, 19.33], [-5.64, -1.08, 22.59], [-3.77, -2.16, 23.74], [-3.81, -2.12, 26.18], [-5.71, -1.04, 27.43], [-7.52, 2.17, 6.55], [-5.64, 1.09, 7.71], [-5.64, 1.08, 10.15], [-7.52, 2.17, 11.32], [-5.64, 1.08, 14.57], [-7.52, 2.17, 15.73], [-7.52, 2.17, 18.17], [-5.64, 1.08, 19.33], [-7.52, 2.17, 22.59], [-5.65, 1.08, 23.74], [-5.72, 1.1, 26.18], [-7.54, 2.2, 27.43], [-7.52, -4.34, 6.55], [-7.52, 4.34, 7.71], [-7.51, 4.34, 10.15], [-9.39, 5.42, 11.32], [-7.52, 4.34, 14.57], [-9.39, 5.42, 15.73], [-9.39, 5.42, 18.17], [-7.52, 4.34, 19.33], [-9.39, 5.42, 22.59], [-7.51, 4.34, 23.76], [-7.54, 4.33, 26.21], [-7.57, -4.34, 27.31], [-3.76, 2.17, 6.55], [-1.88, 1.09, 7.71], [-1.88, 1.08, 10.15], [-3.76, 2.17, 11.32], [-1.88, 1.08, 14.57], [-3.76, 2.17, 15.73], [-3.76, 2.17, 18.17], [-1.88, 1.08, 19.33], [-3.76, 2.17, 22.59], [-1.87, 1.08, 23.75], [-1.83, 1.07, 26.2], [-3.78, 2.15, 27.26], [-5.64, 5.43, 6.55], [-3.76, 4.34, 7.71], [-3.76, 4.34, 10.15], [-5.64, 5.42, 11.32], [-3.76, 4.34, 14.57], [-5.64, 5.42, 15.73], [-5.64, 5.42, 18.17], [-3.76, 4.34, 19.33], [-5.64, 5.42, 22.59], [-3.75, 4.35, 23.75], [-3.71, 4.38, 26.2], [-5.62, 5.5, 27.34], [-11.27, -4.34, 6.55], [-9.4, -5.42, 7.71], [-11.27, 4.34, 10.15], [-11.27, -4.34, 11.32], [-9.39, -5.42, 14.57], [-11.27, -4.34, 15.73], [-11.27, -4.34, 18.17], [-9.39, -5.42, 19.33], [-11.27, -4.34, 22.59], [-9.4, -5.42, 23.72], [-9.43, -5.41, 26.13], [-11.25, -4.38, 27.43], [-1.88, 5.43, 6.55], [-11.27, -2.17, 7.71], [-11.27, -2.17, 10.15], [-1.88, 5.42, 11.32], [-11.27, -2.17, 14.57], [-1.88, 5.42, 15.73], [-1.88, 5.42, 18.17], [-11.27, -2.17, 19.33], [-1.88, 5.42, 22.59], [-11.28, -2.18, 23.74], [-11.31, -2.25, 26.17], [-1.81, 5.38, 27.48], [-1.88, -1.08, 6.55], [-1.88, 7.6, 7.71], [-1.88, 7.59, 10.15], [-3.76, 8.68, 11.32], [-1.88, 7.59, 14.57], [-3.76, 8.68, 15.73], [-3.76, 8.68, 18.17], [-1.88, 7.59, 19.33], [-3.76, 8.68, 22.59], [-1.88, 7.58, 23.76], [-1.84, 7.52, 26.2], [-3.76, 8.6, 27.35], [-10.42, -2.26, 39.57], [-1.01, 2.18, 39.57], [-9.85, -4.59, 39.61], [-10.92, -5.77, 37.69], [-8.78, -3.42, 37.7], [-9.29, -1.01, 37.84], [-10.33, -2.16, 35.82], [-1.11, 2.08, 35.81], [-9.85, -4.59, 35.82], [-10.86, -5.7, 33.88], [-8.84, -3.47, 33.85], [-9.29, -1.02, 33.88], [-10.36, -2.15, 31.94], [-1.04, 2.13, 32.02], [-9.82, -4.58, 31.72], [-11.11, -5.98, 30.16], [-8.54, -3.2, 30.17], [-9.28, -1.02, 29.99], [-3.28, -0.3, 39.57], [-5.14, -2.38, 39.57], [-4.59, 7.12, 39.61], [-5.66, 5.94, 37.69], [-3.52, 8.3, 37.7], [-2.15, 0.94, 37.84], [-3.19, -0.2, 35.82], [-5.24, -2.48, 35.81], [-4.59, 7.12, 35.82], [-5.64, 5.96, 33.9], [-3.54, 8.28, 33.9], [-2.13, 0.95, 33.91], [-3.21, -0.26, 32.02], [-5.17, -2.43, 32.01], [-4.59, 7.12, 31.91], [-5.57, 6.02, 29.96], [-3.62, 8.2, 29.96], [-2.18, 0.91, 30.22], [-9.3, 4.9, 39.57], [-11.15, 2.83, 39.57], [-8.72, 2.57, 39.61], [-9.79, 1.39, 37.69], [-7.65, 3.74, 37.7], [-6.28, -3.62, 37.84], [-9.2, 5.0, 35.82], [-11.25, 2.73, 35.81], [-8.72, 2.56, 35.82], [-9.73, 1.43, 33.85], [-7.72, 3.67, 33.88], [-8.17, 6.12, 33.9], [-9.22, 4.95, 32.0], [-11.25, 2.78, 32.0], [-8.75, 2.54, 31.73], [-10.04, 1.16, 30.19], [-7.46, 3.94, 30.18], [-6.18, -3.52, 30.18], [-2.16, 6.85, 39.57], [-4.02, 4.78, 39.57], [-1.58, 4.52, 39.61], [-2.65, 3.34, 37.69], [-11.78, -0.81, 37.7], [-12.29, 1.59, 37.84], [-2.06, 6.96, 35.82], [-4.11, 4.68, 35.81], [-1.58, 4.52, 35.82], [-2.62, 3.39, 33.89], [-11.8, -0.82, 33.87], [-12.29, 1.61, 33.9], [-2.14, 6.91, 32.01], [-4.09, 4.74, 32.02], [-1.57, 4.51, 31.92], [-2.7, 3.28, 30.14], [-11.93, -0.92, 29.96], [-12.4, 1.49, 30.17], [-6.29, 2.3, 39.57], [-8.15, 0.23, 39.57], [-5.72, -0.04, 39.61], [-6.79, -1.22, 37.69], [-4.64, 1.14, 37.7], [-5.15, 3.54, 37.84], [-6.19, 2.4, 35.82], [-8.25, 0.12, 35.81], [-5.72, -0.04, 35.82], [-6.77, -1.21, 33.88], [-4.68, 1.09, 33.89], [-5.17, 3.53, 33.91], [-6.25, 2.34, 32.02], [-8.21, 0.11, 31.94], [-5.73, -0.03, 31.91], [-6.63, -1.09, 29.94], [-4.61, 1.18, 30.11], [-5.12, 3.56, 30.22]], "largest_force_eV_per_A": 0.031}, "run_times": ["structure search with the learned potential PET-MAD and D3 (210 atoms): 282 s on 16 vCPUs (AMD EPYC).", "r²SCAN+rVV10 potentials and edges of a bulk crystal in our DFT code (8 atoms): 7 s on 16 vCPUs (Intel Xeon).", "HSE06 band edges of a bulk crystal in our DFT code (8 atoms): 7 s on 16 vCPUs (AMD EPYC).", "r²SCAN+rVV10 relaxation of a slab in our DFT code, 3 runs (90 to 210 atoms): 104 to 683 s each on 16 vCPUs (AMD EPYC, Intel Xeon).", "r²SCAN+rVV10 single point of a slab in our DFT code (210 atoms): 342 s on 60 vCPUs (AMD EPYC).", "r²SCAN+rVV10 single point of a slab in our DFT code, 2 runs (90 to 120 atoms): 118 to 207 s each on 16 vCPUs (AMD EPYC)."]}